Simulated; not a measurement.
{"formula": "Ca2Pt2Au", "space_group": "Immm", "property": "Bader charges", "method": {"name": "r²SCAN, with Bader's analysis of the density", "program": "our DFT code", "known_error": "In our tests on over 100 crystals, our DFT code's and VASP's mean charges of an element differed by 0.01 e in the median, and by about 0.3 e at most, in perchlorates, where our DFT code's match a calculation with all the electrons."}, "notes": ["A Bader charge is not an oxidation state: in a salt it's usually smaller, and in an alloy it also counts how the atoms share the space.", "Our own script averages the atoms' charges, and gives any maximum of the density on a bond between two like atoms of a non-metal or metalloid to those atoms.", "Electrons between the atoms, as in an electride, count as an atom's unless the density has a maximum there.", "The values leave out spin–orbit coupling."], "structure": {"cell": {"a": 4.523, "b": 5.645, "c": 8.393}, "sites": [["Ca", "4i", 0, 0, 0.3001], ["Pt", "4g", 0, 0.2692, 0], ["Au", "2b", 0, 0.5, 0.5]], "relaxed_in": "r²SCAN", "starting_structure": "a guess, made by putting other elements into a structure that a learned potential had relaxed, and scaling its cell"}, "values": {"mean_charges_e": {"Ca": 1.41, "Pt": -1.08, "Au": -0.68}, "mean_basin_volumes_Å3": {"Ca": 13.5, "Pt": 26.9, "Au": 26.4}}, "ground_state": {"method": "r²SCAN", "program": "our DFT code", "energy_above_hull_meV_per_atom": 10, "magnetic_order": "none"}, "run_times": {"this_property": ["Our DFT code, r²SCAN single point with Bader charges (5 atoms, 864 k-points): 18 s on 4 vCPUs (Intel Xeon)."]}}